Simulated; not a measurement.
{"series": "O replaced by 2 F, on fluorinated anatase TiO₂(101), with 5.2 terminal F and 5.2 bridging F per nm²", "what_changes": "the coverage", "about": "These values are gathered from the members' own records, and the series may have further members that aren't given here. A pair of members is compared in the methods that have both. The methods disagree on it if two put it in opposite orders, each by more than any stated margin, and it's otherwise too close to tell if one is within that margin. Signs are counted likewise. A percentage is null where the mean size is within the margin. Agreement between methods doesn't show that they're right.", "quantities": [{"quantity": "the mean energy of O(surface) + 2 HF(g) → 2 F(surface) + H₂O(g), in eV", "methods_and_checks": ["r²SCAN+rVV10, on the lowest structures that a search on learned potentials and DFT's relaxations found. A mean or a change counts from the starting surface. RPBE, rev-vdW-DF2 and HSE06 are single points on the r²SCAN+rVV10 structures and lattice, and of those only rev-vdW-DF2 has dispersion. The cell keeps the untreated lattice, so a modified layer can be strained. Energies have no zero-point, thermal or spin–orbit terms, and none is a barrier. These values haven't been checked against measurements."], "members": [{"member": "0.9 per nm², or 1/6 for each (1×1) cell of the unreconstructed face", "note": "Back bonds broken in the cell, besides those of the atoms that were exchanged: 3. Added atoms that lie beneath a neighbour: 0. Atoms other than H, N, O, S and halogens that lie over 1.2 Å from the starting places that they best match: 1 Ti (up to 4.7 Å; 1 lifted by over 1.5 Å, and at most 2.1). New bonds among the surface's own atoms: 1 Ti–O.", "r²SCAN+rVV10": -0.28, "RPBE": -0.33, "rev-vdW-DF2": -0.2, "HSE06": -0.19}, {"member": "1.7 per nm², or 1/3 for each (1×1) cell of the unreconstructed face", "note": "Back bonds broken in the cell, besides those of the atoms that were exchanged: 2. Added atoms that lie beneath a neighbour: 0. Atoms other than H, N, O, S and halogens that lie over 1.2 Å from the starting places that they best match: 1 Ti (up to 4.3 Å; 1 lifted by over 1.5 Å, and at most 2.7).", "r²SCAN+rVV10": -0.74, "RPBE": -0.71, "rev-vdW-DF2": -0.63, "HSE06": -0.63}, {"member": "2.6 per nm², or 1/2 for each (1×1) cell of the unreconstructed face", "note": "Back bonds broken in the cell, besides those of the atoms that were exchanged: 4 (1 of them to the starting surface's bridging OH, NHₓ or F). Added atoms that lie beneath a neighbour: 3. Atoms other than H, N, O, S and halogens that lie over 1.2 Å from the starting places that they best match: 1 Ti (up to 3.5 Å; 1 lifted by over 1.5 Å, and at most 3.5). New bonds among the surface's own atoms: 1 Ti–O and 1 Ti–F.", "r²SCAN+rVV10": -0.79, "RPBE": -0.72, "rev-vdW-DF2": -0.68, "HSE06": -0.63}, {"member": "3.4 per nm², or 2/3 for each (1×1) cell of the unreconstructed face", "note": "Back bonds broken in the cell, besides those of the atoms that were exchanged: 6. Added atoms that lie beneath a neighbour: 0. Atoms other than H, N, O, S and halogens that lie over 1.2 Å from the starting places that they best match: 2 Ti (up to 4.3 Å; 2 lifted by over 1.5 Å, and at most 2.6).", "r²SCAN+rVV10": -0.81, "RPBE": -0.76, "rev-vdW-DF2": -0.69, "HSE06": -0.72}, {"member": "5.2 per nm², or 1 for each (1×1) cell of the unreconstructed face", "note": "Back bonds broken in the cell, besides those of the atoms that were exchanged: 24 (6 of them to the starting surface's bridging OH, NHₓ or F). Added atoms that lie beneath a neighbour: 0. Atoms other than H, N, O, S and halogens that lie over 1.2 Å from the starting places that they best match: 6 Ti (up to 3.0 Å; 6 lifted by over 1.5 Å, and at most 2.2). New bonds among the surface's own atoms: 6 Ti–F and 12 Ti–O.", "r²SCAN+rVV10": -0.89, "RPBE": -0.96, "rev-vdW-DF2": -0.8, "HSE06": -0.8}], "agreement": {"margin": 0.03, "all methods": {"on_each_member's_sign": {"agree": 5, "disagree": 0}, "on_each_pair's_order": {"agree": 8, "disagree": 0, "too_close_to_tell": 2}}, "RPBE against r²SCAN+rVV10": {"on_each_member's_sign": {"agree": 5, "disagree": 0}, "on_each_pair's_order": {"agree": 8, "disagree": 0, "too_close_to_tell": 2}, "mean_difference": 0.006, "mean_absolute_difference_as_percent_of_the_mean_size": 7.7, "mean_absolute_difference_in_changes_between_members_as_percent_of_their_mean_size": 29.5}, "rev-vdW-DF2 against r²SCAN+rVV10": {"on_each_member's_sign": {"agree": 5, "disagree": 0}, "on_each_pair's_order": {"agree": 9, "disagree": 0, "too_close_to_tell": 1}, "mean_difference": 0.102, "mean_absolute_difference_as_percent_of_the_mean_size": 14.5, "mean_absolute_difference_in_changes_between_members_as_percent_of_their_mean_size": 7.8}, "HSE06 against r²SCAN+rVV10": {"on_each_member's_sign": {"agree": 5, "disagree": 0}, "on_each_pair's_order": {"agree": 8, "disagree": 0, "too_close_to_tell": 2}, "mean_difference": 0.108, "mean_absolute_difference_as_percent_of_the_mean_size": 15.4, "mean_absolute_difference_in_changes_between_members_as_percent_of_their_mean_size": 12.4}}}, {"quantity": "the rise of the vacuum level over the slab's inside, in eV", "methods_and_checks": ["r²SCAN+rVV10, on the lowest structures that a search on learned potentials and DFT's relaxations found. A mean or a change counts from the starting surface. RPBE, rev-vdW-DF2 and HSE06 are single points on the r²SCAN+rVV10 structures and lattice, and of those only rev-vdW-DF2 has dispersion. The cell keeps the untreated lattice, so a modified layer can be strained. Energies have no zero-point, thermal or spin–orbit terms, and none is a barrier. These values haven't been checked against measurements. A rebuilt layer's shift of levels depends on the structure that its search ended in, which all the methods share. In 76 such layers a second search moved it by a mean 22% (0.24 eV) in r²SCAN+rVV10, and by up to 2 eV, with a change of sign. It moved 78 plain overlayers' shifts by a mean 4%, and seven of those by 0.05 to 0.5 eV."], "members": [{"member": "0.9 per nm², or 1/6 for each (1×1) cell of the unreconstructed face", "r²SCAN+rVV10": -0.28, "RPBE": -0.25, "rev-vdW-DF2": -0.25, "HSE06": -0.31}, {"member": "1.7 per nm², or 1/3 for each (1×1) cell of the unreconstructed face", "r²SCAN+rVV10": 0.09, "RPBE": 0.09, "rev-vdW-DF2": 0.09, "HSE06": 0.09}, {"member": "2.6 per nm², or 1/2 for each (1×1) cell of the unreconstructed face", "r²SCAN+rVV10": -0.06, "RPBE": -0.06, "rev-vdW-DF2": -0.06, "HSE06": -0.08}, {"member": "3.4 per nm², or 2/3 for each (1×1) cell of the unreconstructed face", "r²SCAN+rVV10": 0.1, "RPBE": 0.1, "rev-vdW-DF2": 0.1, "HSE06": 0.09}, {"member": "5.2 per nm², or 1 for each (1×1) cell of the unreconstructed face", "r²SCAN+rVV10": 0.02, "RPBE": 0.02, "rev-vdW-DF2": 0.02, "HSE06": 0.02}], "agreement": {"margin": 0.03, "all methods": {"on_each_member's_sign": {"agree": 4, "disagree": 0, "too_close_to_tell": 1}, "on_each_pair's_order": {"agree": 9, "disagree": 0, "too_close_to_tell": 1}}, "RPBE against r²SCAN+rVV10": {"on_each_member's_sign": {"agree": 4, "disagree": 0, "too_close_to_tell": 1}, "on_each_pair's_order": {"agree": 9, "disagree": 0, "too_close_to_tell": 1}, "mean_difference": 0.006, "mean_absolute_difference_as_percent_of_the_mean_size": 5.5, "mean_absolute_difference_in_changes_between_members_as_percent_of_their_mean_size": 6.6}, "rev-vdW-DF2 against r²SCAN+rVV10": {"on_each_member's_sign": {"agree": 4, "disagree": 0, "too_close_to_tell": 1}, "on_each_pair's_order": {"agree": 9, "disagree": 0, "too_close_to_tell": 1}, "mean_difference": 0.006, "mean_absolute_difference_as_percent_of_the_mean_size": 5.5, "mean_absolute_difference_in_changes_between_members_as_percent_of_their_mean_size": 6.6}, "HSE06 against r²SCAN+rVV10": {"on_each_member's_sign": {"agree": 4, "disagree": 0, "too_close_to_tell": 1}, "on_each_pair's_order": {"agree": 9, "disagree": 0, "too_close_to_tell": 1}, "mean_difference": -0.012, "mean_absolute_difference_as_percent_of_the_mean_size": 10.9, "mean_absolute_difference_in_changes_between_members_as_percent_of_their_mean_size": 8.8}}}, {"quantity": "the energy to take off TiF₄(g), in eV", "methods_and_checks": ["r²SCAN+rVV10. Each value is one local removal from the lowest structure that a search found, with ligands from within 5 Å. What stays behind was only relaxed, so a value is an upper bound, and can jump by several eV between members with the atom that was within reach and how well its hole heals. All the methods share those structures, so their agreement doesn't make such a jump a trend in etching. None has been checked against a measurement. RPBE, rev-vdW-DF2 and HSE06 are single points on the r²SCAN+rVV10 structures and lattice, and of those only rev-vdW-DF2 has dispersion. The cell keeps the untreated lattice, so a modified layer can be strained. Energies have no zero-point, thermal or spin–orbit terms, and none is a barrier."], "members": [{"member": "0.9 per nm², or 1/6 for each (1×1) cell of the unreconstructed face", "note": "Bonds cut: 1 Ti–O and 3 Ti–F. It had 4 of its 4 ligands already.", "r²SCAN+rVV10": 2.11, "RPBE": 0.31, "rev-vdW-DF2": 1.54, "HSE06": 1.35}, {"member": "1.7 per nm², or 1/3 for each (1×1) cell of the unreconstructed face", "note": "Bonds cut: 3 Ti–F. It had 4 of its 4 ligands already.", "r²SCAN+rVV10": 1.54, "RPBE": 0.03, "rev-vdW-DF2": 1.06, "HSE06": 0.83}, {"member": "2.6 per nm², or 1/2 for each (1×1) cell of the unreconstructed face", "note": "Bonds cut: 3 Ti–F. It had 4 of its 4 ligands already.", "r²SCAN+rVV10": 1.58, "RPBE": 0.02, "rev-vdW-DF2": 1.08, "HSE06": 0.79}, {"member": "3.4 per nm², or 2/3 for each (1×1) cell of the unreconstructed face", "note": "Bonds cut: 3 Ti–F. It had 4 of its 4 ligands already.", "r²SCAN+rVV10": 1.85, "RPBE": 0.29, "rev-vdW-DF2": 1.35, "HSE06": 1.16}, {"member": "5.2 per nm², or 1 for each (1×1) cell of the unreconstructed face", "note": "Bonds cut: 3 Ti–O and 4 Ti–F. It had 3 of its 4 ligands, and took 1 from other atoms.", "r²SCAN+rVV10": 4.13, "RPBE": 1.35, "rev-vdW-DF2": 3.3, "HSE06": 2.88}], "agreement": {"margin": 0.03, "all methods": {"on_each_member's_sign": {"agree": 3, "disagree": 0, "too_close_to_tell": 2}, "on_each_pair's_order": {"agree": 8, "disagree": 1, "too_close_to_tell": 1}}, "RPBE against r²SCAN+rVV10": {"on_each_member's_sign": {"agree": 3, "disagree": 0, "too_close_to_tell": 2}, "on_each_pair's_order": {"agree": 8, "disagree": 0, "too_close_to_tell": 2}, "mean_difference": -1.84, "mean_absolute_difference_as_percent_of_the_mean_size": 82.2, "mean_absolute_difference_in_changes_between_members_as_percent_of_their_mean_size": 48.7}, "rev-vdW-DF2 against r²SCAN+rVV10": {"on_each_member's_sign": {"agree": 5, "disagree": 0}, "on_each_pair's_order": {"agree": 9, "disagree": 0, "too_close_to_tell": 1}, "mean_difference": -0.576, "mean_absolute_difference_as_percent_of_the_mean_size": 25.7, "mean_absolute_difference_in_changes_between_members_as_percent_of_their_mean_size": 13.5}, "HSE06 against r²SCAN+rVV10": {"on_each_member's_sign": {"agree": 5, "disagree": 0}, "on_each_pair's_order": {"agree": 9, "disagree": 1}, "mean_difference": -0.84, "mean_absolute_difference_as_percent_of_the_mean_size": 37.5, "mean_absolute_difference_in_changes_between_members_as_percent_of_their_mean_size": 21.0}}}]}